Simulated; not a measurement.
{"series": "The slip by 1/6[1 1 -2] on (1 1 1), in the glide set in zinc-blende GaP, by biaxial strain", "what_changes": "the biaxial strain", "about": "These values are gathered from the members' own records, and the series may have further members that aren't given here. A pair of members is compared in the methods that have both. The methods disagree on it if two put it in opposite orders, each by more than any stated margin, and it's otherwise too close to tell if one is within that margin. Signs are counted likewise. A percentage is null where the mean size is within the margin. Agreement between methods doesn't show that they're right.", "quantities": [{"quantity": "the highest energy on the straight path, in mJ/m²", "methods_and_checks": [{"for": ["−2% of biaxial strain", "+2% of biaxial strain"], "about": "r²SCAN relaxed a member in the DFT code, with plane waves and PAW, and any other functional is a single point on that structure, scaled to its own volume but for HSE06 and TASK. The strain lies in the fault's plane, and the crystal is free along the normal. The energy of slip hasn't been checked against measurements. The effect of strain or of carriers hasn't been checked against measurements."}, {"for": ["none"], "about": "r²SCAN relaxed a member in the DFT code, with plane waves and PAW, and any other functional is a single point on that structure, scaled to its own volume but for HSE06 and TASK. The energy of slip hasn't been checked against measurements."}], "members": [{"member": "−2% of biaxial strain", "r2SCAN": 1554.0, "HSE06": 1562.0, "PBEsol": 1516.0, "LDA": 1585.0}, {"member": "none", "r2SCAN": 1437.0, "HSE06": 1447.0, "PBEsol": 1412.0, "LDA": 1479.0}, {"member": "+2% of biaxial strain", "r2SCAN": 1317.0, "HSE06": 1328.0, "PBEsol": 1304.0, "LDA": 1367.0}], "agreement": {"margin": 5.0, "all methods": {"on_each_member's_sign": {"agree": 3, "disagree": 0}, "on_each_pair's_order": {"agree": 3, "disagree": 0}}, "HSE06 against r2SCAN": {"on_each_member's_sign": {"agree": 3, "disagree": 0}, "on_each_pair's_order": {"agree": 3, "disagree": 0}, "mean_difference": 9.67, "mean_absolute_difference_as_percent_of_the_mean_size": 0.7, "mean_absolute_difference_in_changes_between_members_as_percent_of_their_mean_size": 1.3}, "PBEsol against r2SCAN": {"on_each_member's_sign": {"agree": 3, "disagree": 0}, "on_each_pair's_order": {"agree": 3, "disagree": 0}, "mean_difference": -25.3, "mean_absolute_difference_as_percent_of_the_mean_size": 1.8, "mean_absolute_difference_in_changes_between_members_as_percent_of_their_mean_size": 10.5}, "LDA against r2SCAN": {"on_each_member's_sign": {"agree": 3, "disagree": 0}, "on_each_pair's_order": {"agree": 3, "disagree": 0}, "mean_difference": 41.0, "mean_absolute_difference_as_percent_of_the_mean_size": 2.9, "mean_absolute_difference_in_changes_between_members_as_percent_of_their_mean_size": 8.0}}}]}